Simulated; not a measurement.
{"material": "Pm-3m CuAu₃(110) on Pmc2₁ AlInN₂(100) [wurtzite (11-20)]", "family": "metals on semiconductors and insulators", "design": {"substrate": "AlInN2", "film": "CuAu3", "fit": 1}, "method": "One abrupt interface between two stoichiometric slabs in vacuum, at 0 K, with the film strained to the substrate. Indices are on the axes of each space group's standard setting. Each crystal was relaxed beforehand in r²SCAN+rVV10 in VASP. The learned potential PET-MAD ranked its faces and endings, and with D3 chose the arrangement, and but for magnetic metals and some other magnets set the film's thinning and inner displacements and each slab's far face, which DFT holds as they are. r²SCAN+rVV10 in our DFT code (PAW, 480 eV, dipole correction) relaxed up to 6 Å on each side of the interface, and the same atoms of each slab alone, for up to three pairs of endings. The values are those of the pair with the highest work of separation less the cost of its two cuts, which is the potential's less what the bare slabs gain in DFT. Band edges are those of the unstrained bulk crystals in HSE06, plus any spin–orbit shift from r²SCAN in VASP, lined up by the atoms' potentials in each slab's middle, and followed to the interface along any field there.", "check_against_measurements": {"summary": "The barriers were compared with published measurements on 249 pairs, whatever face was measured and with a pair's two barriers related by its measured gap, and were 0.45 eV off for electrons and 0.53 for holes (root mean square), with the largest misses on wide gaps. Their differences between two substrates under one metal beat predicting none, though for electrons only narrowly without the gaps of over 5 eV, but those between two metals on one substrate didn't: they were 0.44 eV off against 0.38, though 70% of those measured at 0.2 eV or more had the right sign. The works were compared with those of 62 pairs, mostly from liquid drops on ceramics or glass and then raised by 28% (the median by which the solid metals' calculated surface energies exceed their liquids' measured surface tensions), and were 0.76 J/m² too high on average, most of all on nitrides, SiC and diamond, and their differences were worse than predicting none (1.04 against 0.54 J/m²). The dipole is unchecked. Where two metals' barriers were calculated to differ by 0.65 eV or more, the measured difference was typically a third of that, so a ranking of metals is the calculation's, and may not hold in real contacts. The 25 electron barriers that were calculated at 0.6 eV or less, with 1.5 eV or more for holes, were 0.5 eV too low on average. About a fifth of the library was added after this comparison: most of its magnets, ordered alloys and semimetals, every crystal of over 24 atoms, and those with Pr, Nd or a noble gas. Eleven electron barriers with those metals, seven of them Cr's, were then 0.77 eV off, or 0.43 without Cr on BN, which was 2.2 eV too low. Three more were stopped unfinished.", "properties": {"electron barrier": {"bar": "missed, with an error in a change of substrate of 0.63 eV, against a bar of 0.40 and 1.31 for predicting no change", "least_change_taken_as_resolved": "0.65 eV"}, "hole barrier": {"bar": "missed, with an error in a change of substrate of 0.80 eV, against a bar of 0.40 and 1.71 for predicting no change", "least_change_taken_as_resolved": "0.8 eV"}}, "failed": {"a barrier's change between two metals on one substrate": "an error of 0.44 eV, against a bar of 0.40 and 0.38 for predicting no change", "work of separation": "an error in a change of 1.04 J/m², against a bar of 0.45 and 0.54 for predicting no change"}}, "known_limit": "Against measurements of liquid metals on crystals with a gap, this method's works of separation did worse than predicting no change. They are those of ideal, clean faces, and can be many times the measured ones, above all on diamond, SiC and nitrides.", "warnings": ["Under this face, AlInN₂'s ordered cell has planes with unlike shares of In and Al, where a random alloy's are alike. So its bare levels and the values belong to this ordering and ending, and needn't be the alloy's.", "AlInN₂ is a small ordered cell, which stands for a crystal whose mixed atoms are usually disordered. Its gap and band edges may differ from a random one's by a few tenths of an eV.", "Nothing tests how far the two crystals would react in time, or whether this interface could be grown. Other faces, endings or oxygen contents can give very different values."], "caution": "Some of these results are doubtful; see the notes after them.", "substrate": {"formula": "AlInN2", "space_group": "Pmc2_1", "lattice_lengths_A": [3.288, 5.762, 5.368], "face": "(100)", "cells_in_the_ending": 1, "outer_planes_before_relaxing": "In₂N₂, Al₂N₂ at 1.6 Å", "on_the_relaxed_bare_face": "each element's outermost atom lies at a depth of 0.0 Å for N, 0.0 Å for In and 1.6 Å for Al", "hse06_gap_eV": 2.51, "r2scan_rvv10_gap_without_spin_orbit_coupling_eV": 1.75, "spin_orbit_coupling_included": true, "bare_ionisation_energy_eV": 5.71, "bare_electron_affinity_eV": 3.2}, "film": {"formula": "CuAu3", "space_group": "Pm-3m", "lattice_lengths_A": [3.999, 3.999, 3.999], "face": "(110)", "cells_in_the_ending": 1, "outer_planes_before_relaxing": "Au, CuAu at 1.4 Å, Au₂ at 2.8 Å (the cut goes through a plane of Au₂, and leaves it partly filled, with Au)", "on_the_relaxed_bare_face": "each element's outermost atom lies at a depth of 0.0 Å for Au and 1.2 Å for Cu", "note": "The lattice lengths are the unstrained crystal's, and the bare levels the strained film's.", "bare_work_function_eV": 4.77}, "fit": "4 cells of CuAu₃(110) on 3 of AlInN₂(100), with [1-10] along [010], in 92.8 Å² and 224 atoms; the film is strained by +1.9% and +0.7% in the plane and −1.0% along its normal", "values": {"electron_barrier_eV": 1.14, "hole_barrier_eV": 1.37, "work_of_separation_J_per_m2": 2.18, "shortest_distance_across_A": 1.91, "interface_dipole_eV": 0.43}, "standard_errors": {"work_of_separation_J_per_m2": 0.09, "electron_barrier_eV": 0.02, "hole_barrier_eV": 0.02, "interface_dipole_eV": 0.01, "shortest_distance_across_A": 0.02}, "definitions": {"electron_barrier_eV": "The substrate's conduction edge less the Fermi level.", "hole_barrier_eV": "The Fermi level less the substrate's valence edge.", "work_of_separation_J_per_m2": "The energy to part the interface into two relaxed slabs, with the film still strained.", "shortest_distance_across_A": "The shortest distance between an atom of the substrate and one of the film.", "interface_dipole_eV": "How far joining raises the film's levels against the substrate's, from where a common vacuum level puts them.", "standard_errors": "Rough allowances for tied endings, a field in a slab, charge in r²SCAN's bands or a semimetal's gap on the k-mesh. They aren't statistical, and leave out the method's own error."}, "search": ["the learned potential PET-MAD, with D3's dispersion, relaxed 48 placings of 6 pairs of endings, and has a work of separation of 2.07 J/m² for this one", "AlInN₂ ends, before relaxing and in one cell of its face, in In₂N₂, Al₂N₂ at 1.6 Å", "CuAu₃ ends, before relaxing and in one cell of its face, in Au, CuAu at 1.4 Å, Au₂ at 2.8 Å (the cut goes through a plane of Au₂, and leaves it partly filled, with Au)", "AlInN₂'s indices are on its ordered cell's axes, and its (100) is the (11-20) face of its parent wurtzite"], "other_endings": ["in the same DFT with CuAu₃ ending in CuAu, Au₂ at 1.4 Å, CuAu at 2.8 Å, which ranks 0.05 J/m² behind: electron barrier 1.10 eV, hole barrier 1.42 eV, dipole +0.41 eV and work of separation 2.00 J/m², with a bare work function of 4.71 eV for CuAu₃ and Cu–N nearest across (its joined cell's furthest atom, of Cu, moved 2.22 Å; less sure, for a rearranged joined cell)", "in the same DFT with CuAu₃ ending in Au₂, CuAu at 1.4 Å, Au₂ at 2.8 Å, which ranks 0.13 J/m² behind: electron barrier 1.18 eV, hole barrier 1.34 eV, dipole +0.65 eV and work of separation 1.93 J/m², with a bare work function of 5.02 eV for CuAu₃ and Au–N nearest across (its joined cell's furthest atom, of Au, moved 1.74 Å; less sure, for a rearranged joined cell)", "another pair of endings ties with the first, in this ranking or in the potential's alone, so its values could have come first"], "bonding": "shortest distance across 1.91 Å (Cu–N, the film's atom first); contacts within 1.17 times their covalent radii and 0.7 Å of both atoms' shortest: Cu–N 1.1 per nm² at 1.91 Å, Au–N 5.4 per nm² at 2.15–2.22 Å, Cu–In 3.2 per nm² at 2.73–2.81 Å, Au–In 6.5 per nm² at 2.73–2.90 Å", "structure": {"cell_A": [[0.0, 5.762, 0.0], [-16.105, 0.0, 0.0], [0.0, 0.0, 46.08]], "symbols": "Al Al N N In In N N Al Al N N In In N N Al Al N N In In N N Al Al N N In In N N Al Al N N In In N N Al Al N N In In N N Al Al N N In In N N Al Al N N In In N N Al Al N N In In N N Al Al N N In In N N Al Al N N In In N N Al Al N N In In N N Al Al N N In In N N Al Al N N In In N N Al Al N N In In N N Al Al N N In In N N Al Al N N In In N N Al Al N N In In N N Au Cu Au Au Au Cu Au Au Au Cu Au Au Au Cu Au Au Au Cu Au Au Au Cu Au Au Au Cu Au Au Au Cu Au Au Au Cu Au Au Au Cu Au Au Au Cu Au Au Au Cu Au Au Au Cu Au Au Au Cu Au Au Au Cu Au Au Au Cu Au Au Au Cu Au Au Au Cu Au Au Au Cu Au Au Au Cu Au Au", "substrate_atoms": 144, "positions_from_the_learned_potential_A": [[-7.98, 3.59, 6.84], [-10.66, 2.18, 6.84], [-6.23, 3.67, 6.52], [-8.91, 2.1, 6.52], [-10.76, 4.79, 8.11], [-8.08, 0.98, 8.11], [-8.59, 4.67, 8.23], [-5.9, 1.09, 8.23], [-8.04, 3.79, 9.86], [-10.72, 1.97, 9.86], [-6.15, 3.68, 9.82], [-8.83, 2.08, 9.82], [-10.73, 4.75, 11.48], [-8.05, 1.01, 11.48], [-8.55, 4.67, 11.48], [-5.87, 1.09, 11.48], [-8.04, 3.81, 13.12], [-10.73, 1.96, 13.12], [-6.16, 3.65, 13.12], [-8.85, 2.11, 13.12], [-10.73, 4.75, 14.77], [-8.05, 1.01, 14.77], [-8.55, 4.67, 14.77], [-5.87, 1.09, 14.77], [-8.04, 3.81, 16.41], [-10.73, 1.96, 16.41], [-6.16, 3.65, 16.41], [-8.85, 2.11, 16.41], [-10.73, 4.75, 18.05], [-8.05, 1.01, 18.05], [-8.55, 4.67, 18.05], [-5.87, 1.09, 18.05], [-8.04, 3.81, 19.7], [-10.73, 1.96, 19.7], [-6.16, 3.65, 19.7], [-8.85, 2.11, 19.7], [-10.75, 4.75, 21.35], [-8.08, 1.0, 21.36], [-8.58, 4.67, 21.31], [-5.9, 1.08, 21.29], [-8.08, 3.79, 22.93], [-10.75, 1.94, 22.98], [-6.2, 3.66, 23.0], [-8.87, 2.09, 23.03], [-10.86, 4.71, 24.69], [-8.12, 1.04, 24.75], [-8.69, 4.76, 24.43], [-5.97, 1.0, 24.42], [-2.61, 3.59, 6.84], [-5.29, 2.18, 6.84], [-0.86, 3.67, 6.52], [-3.54, 2.1, 6.52], [-5.39, 4.79, 8.11], [-2.71, 0.98, 8.11], [-3.22, 4.67, 8.23], [-0.54, 1.09, 8.23], [-2.67, 3.79, 9.86], [-5.35, 1.97, 9.86], [-0.78, 3.68, 9.82], [-3.47, 2.08, 9.82], [-5.36, 4.75, 11.48], [-2.68, 1.01, 11.48], [-3.18, 4.67, 11.48], [-0.5, 1.09, 11.48], [-2.67, 3.81, 13.12], [-5.36, 1.96, 13.12], [-0.8, 3.65, 13.12], [-3.48, 2.11, 13.12], [-5.36, 4.75, 14.77], [-2.68, 1.01, 14.77], [-3.18, 4.67, 14.77], [-0.5, 1.09, 14.77], [-2.67, 3.81, 16.41], [-5.36, 1.96, 16.41], [-0.8, 3.65, 16.41], [-3.48, 2.11, 16.41], [-5.36, 4.75, 18.05], [-2.68, 1.01, 18.05], [-3.18, 4.67, 18.05], [-0.5, 1.09, 18.05], [-2.67, 3.81, 19.7], [-5.36, 1.96, 19.7], [-0.8, 3.65, 19.7], [-3.48, 2.11, 19.7], [-5.38, 4.76, 21.36], [-2.69, 1.0, 21.34], [-3.2, 4.67, 21.32], [-0.52, 1.09, 21.3], [-2.7, 3.81, 22.95], [-5.4, 1.96, 22.91], [-0.81, 3.68, 23.01], [-3.52, 2.11, 22.97], [-5.46, 4.69, 24.74], [-2.8, 0.99, 24.66], [-3.3, 4.7, 24.52], [-0.65, 1.0, 24.4], [-13.35, 3.59, 6.84], [-16.03, 2.18, 6.84], [-11.6, 3.67, 6.52], [-14.28, 2.1, 6.52], [-0.03, 4.79, 8.11], [-13.45, 0.98, 8.11], [-13.96, 4.67, 8.23], [-11.27, 1.09, 8.23], [-13.4, 3.79, 9.86], [-16.09, 1.97, 9.86], [-11.52, 3.68, 9.82], [-14.2, 2.08, 9.82], [-16.1, 4.75, 11.48], [-13.42, 1.01, 11.48], [-13.92, 4.67, 11.48], [-11.24, 1.09, 11.48], [-13.41, 3.81, 13.12], [-16.09, 1.96, 13.12], [-11.53, 3.65, 13.12], [-14.22, 2.11, 13.12], [-16.1, 4.75, 14.77], [-13.42, 1.01, 14.77], [-13.92, 4.67, 14.77], [-11.24, 1.09, 14.77], [-13.41, 3.81, 16.41], [-16.09, 1.96, 16.41], [-11.53, 3.65, 16.41], [-14.22, 2.11, 16.41], [-16.1, 4.75, 18.05], [-13.42, 1.01, 18.05], [-13.92, 4.67, 18.05], [-11.24, 1.09, 18.05], [-13.41, 3.81, 19.7], [-16.09, 1.96, 19.7], [-11.53, 3.65, 19.7], [-14.22, 2.11, 19.7], [-0.02, 4.76, 21.35], [-13.44, 1.01, 21.37], [-13.94, 4.68, 21.3], [-11.25, 1.09, 21.33], [-13.44, 3.81, 22.92], [-0.02, 1.97, 22.92], [-11.56, 3.63, 22.99], [-14.25, 2.11, 23.02], [-0.02, 4.75, 24.73], [-13.47, 1.12, 24.78], [-13.97, 4.79, 24.44], [-11.33, 1.03, 24.55], [-8.83, 3.03, 39.56], [-6.82, 4.16, 38.34], [-6.82, 1.3, 38.44], [-8.84, 5.52, 37.26], [-8.84, 2.62, 36.91], [-6.82, 1.23, 35.64], [-6.82, 4.23, 35.63], [-8.84, 2.74, 34.24], [-8.84, 5.62, 34.24], [-6.82, 4.18, 32.84], [-6.82, 1.3, 32.84], [-8.84, 5.63, 31.4], [-8.81, 2.74, 31.46], [-6.83, 1.32, 30.1], [-6.89, 4.22, 29.98], [-8.98, 2.58, 28.67], [-9.1, 5.52, 28.51], [-6.41, 4.29, 27.3], [-7.05, 1.08, 27.44], [-8.49, 3.52, 26.16], [-12.86, 3.03, 39.56], [-10.85, 4.16, 38.34], [-10.85, 1.3, 38.44], [-12.86, 5.52, 37.26], [-12.86, 2.62, 36.91], [-10.85, 1.23, 35.64], [-10.85, 4.23, 35.63], [-12.86, 2.74, 34.24], [-12.86, 5.62, 34.24], [-10.85, 4.18, 32.84], [-10.85, 1.3, 32.84], [-12.86, 5.63, 31.41], [-12.89, 2.72, 31.43], [-10.87, 1.23, 30.07], [-10.86, 4.11, 30.13], [-12.73, 2.61, 28.59], [-12.59, 5.55, 28.5], [-10.84, 3.98, 27.34], [-10.49, 1.42, 26.56], [-13.12, 3.71, 26.12], [-0.78, 3.03, 39.56], [-14.87, 4.16, 38.34], [-14.87, 1.3, 38.44], [-0.78, 5.52, 37.26], [-0.79, 2.62, 36.91], [-14.88, 1.23, 35.64], [-14.88, 4.23, 35.63], [-0.79, 2.74, 34.24], [-0.79, 5.62, 34.24], [-14.88, 4.18, 32.84], [-14.88, 1.3, 32.84], [-0.75, 5.64, 31.45], [-0.78, 2.78, 31.47], [-14.83, 1.31, 30.06], [-14.81, 4.23, 30.02], [-0.75, 2.8, 28.74], [-0.81, 5.71, 28.64], [-15.23, 4.27, 27.36], [-14.63, 1.07, 27.34], [-0.45, 2.4, 26.07], [-4.81, 3.03, 39.56], [-2.8, 4.16, 38.34], [-2.8, 1.3, 38.44], [-4.81, 5.52, 37.26], [-4.81, 2.62, 36.91], [-2.8, 1.23, 35.64], [-2.8, 4.23, 35.63], [-4.81, 2.74, 34.24], [-4.81, 5.62, 34.24], [-2.8, 4.18, 32.84], [-2.8, 1.3, 32.84], [-4.85, 5.63, 31.45], [-4.82, 2.78, 31.46], [-2.79, 1.34, 30.12], [-2.8, 4.26, 30.07], [-4.82, 2.81, 28.69], [-4.76, 5.7, 28.65], [-2.83, 3.59, 25.99], [-2.78, 1.41, 27.43], [-5.1, 2.23, 26.03]], "relaxed_positions_A": [[-7.98, 3.59, 6.84], [-10.66, 2.18, 6.84], [-6.23, 3.67, 6.52], [-8.91, 2.1, 6.52], [-10.76, 4.79, 8.11], [-8.08, 0.98, 8.11], [-8.59, 4.67, 8.23], [-5.9, 1.09, 8.23], [-8.04, 3.79, 9.86], [-10.72, 1.97, 9.86], [-6.15, 3.68, 9.82], [-8.83, 2.08, 9.82], [-10.73, 4.75, 11.48], [-8.05, 1.01, 11.48], [-8.55, 4.67, 11.48], [-5.87, 1.09, 11.48], [-8.04, 3.81, 13.12], [-10.73, 1.96, 13.12], [-6.16, 3.65, 13.12], [-8.85, 2.11, 13.12], [-10.73, 4.75, 14.77], [-8.05, 1.01, 14.77], [-8.55, 4.67, 14.77], [-5.87, 1.09, 14.77], [-8.04, 3.81, 16.41], [-10.73, 1.96, 16.41], [-6.16, 3.65, 16.41], [-8.85, 2.11, 16.41], [-10.73, 4.75, 18.05], [-8.05, 1.01, 18.05], [-8.55, 4.67, 18.05], [-5.87, 1.09, 18.05], [-8.04, 3.81, 19.7], [-10.73, 1.96, 19.7], [-6.16, 3.65, 19.7], [-8.85, 2.11, 19.7], [-10.75, 4.74, 21.36], [-8.07, 1.01, 21.37], [-8.57, 4.66, 21.31], [-5.9, 1.08, 21.3], [-8.07, 3.8, 22.94], [-10.75, 1.93, 23.0], [-6.2, 3.65, 23.01], [-8.87, 2.09, 23.04], [-10.85, 4.7, 24.7], [-8.1, 1.04, 24.76], [-8.7, 4.77, 24.43], [-5.97, 0.98, 24.43], [-2.61, 3.59, 6.84], [-5.29, 2.18, 6.84], [-0.86, 3.67, 6.52], [-3.54, 2.1, 6.52], [-5.39, 4.79, 8.11], [-2.71, 0.98, 8.11], [-3.22, 4.67, 8.23], [-0.54, 1.09, 8.23], [-2.67, 3.79, 9.86], [-5.35, 1.97, 9.86], [-0.78, 3.68, 9.82], [-3.47, 2.08, 9.82], [-5.36, 4.75, 11.48], [-2.68, 1.01, 11.48], [-3.18, 4.67, 11.48], [-0.5, 1.09, 11.48], [-2.67, 3.81, 13.12], [-5.36, 1.96, 13.12], [-0.8, 3.65, 13.12], [-3.48, 2.11, 13.12], [-5.36, 4.75, 14.77], [-2.68, 1.01, 14.77], [-3.18, 4.67, 14.77], [-0.5, 1.09, 14.77], [-2.67, 3.81, 16.41], [-5.36, 1.96, 16.41], [-0.8, 3.65, 16.41], [-3.48, 2.11, 16.41], [-5.36, 4.75, 18.05], [-2.68, 1.01, 18.05], [-3.18, 4.67, 18.05], [-0.5, 1.09, 18.05], [-2.67, 3.81, 19.7], [-5.36, 1.96, 19.7], [-0.8, 3.65, 19.7], [-3.48, 2.11, 19.7], [-5.38, 4.75, 21.37], [-2.68, 1.01, 21.35], [-3.2, 4.67, 21.32], [-0.51, 1.09, 21.3], [-2.7, 3.81, 22.95], [-5.39, 1.95, 22.92], [-0.81, 3.67, 23.01], [-3.51, 2.11, 22.98], [-5.44, 4.69, 24.75], [-2.79, 1.01, 24.68], [-3.28, 4.71, 24.51], [-0.65, 0.98, 24.39], [-13.35, 3.59, 6.84], [-16.03, 2.18, 6.84], [-11.6, 3.67, 6.52], [-14.28, 2.1, 6.52], [-0.03, 4.79, 8.11], [-13.45, 0.98, 8.11], [-13.96, 4.67, 8.23], [-11.27, 1.09, 8.23], [-13.4, 3.79, 9.86], [-16.09, 1.97, 9.86], [-11.52, 3.68, 9.82], [-14.2, 2.08, 9.82], [-16.1, 4.75, 11.48], [-13.42, 1.01, 11.48], [-13.92, 4.67, 11.48], [-11.24, 1.09, 11.48], [-13.41, 3.81, 13.12], [-16.09, 1.96, 13.12], [-11.53, 3.65, 13.12], [-14.22, 2.11, 13.12], [-16.1, 4.75, 14.77], [-13.42, 1.01, 14.77], [-13.92, 4.67, 14.77], [-11.24, 1.09, 14.77], [-13.41, 3.81, 16.41], [-16.09, 1.96, 16.41], [-11.53, 3.65, 16.41], [-14.22, 2.11, 16.41], [-16.1, 4.75, 18.05], [-13.42, 1.01, 18.05], [-13.92, 4.67, 18.05], [-11.24, 1.09, 18.05], [-13.41, 3.81, 19.7], [-16.09, 1.96, 19.7], [-11.53, 3.65, 19.7], [-14.22, 2.11, 19.7], [-0.01, 4.76, 21.36], [-13.43, 1.02, 21.38], [-13.93, 4.68, 21.31], [-11.25, 1.08, 21.34], [-13.44, 3.81, 22.93], [-0.02, 1.96, 22.93], [-11.56, 3.62, 23.01], [-14.24, 2.11, 23.03], [-0.03, 4.74, 24.73], [-13.49, 1.12, 24.8], [-13.98, 4.79, 24.44], [-11.35, 1.02, 24.56], [-8.84, 3.06, 39.53], [-6.82, 4.19, 38.31], [-6.82, 1.33, 38.41], [-8.84, 5.55, 37.24], [-8.84, 2.65, 36.89], [-6.83, 1.25, 35.61], [-6.83, 4.26, 35.6], [-8.84, 2.77, 34.21], [-8.84, 5.65, 34.21], [-6.83, 4.21, 32.81], [-6.83, 1.33, 32.81], [-8.84, 5.66, 31.39], [-8.81, 2.76, 31.45], [-6.82, 1.34, 30.11], [-6.9, 4.24, 29.96], [-9.0, 2.6, 28.69], [-9.12, 5.52, 28.51], [-6.41, 4.29, 27.29], [-7.05, 1.1, 27.46], [-8.5, 3.51, 26.17], [-12.86, 3.06, 39.53], [-10.85, 4.19, 38.31], [-10.85, 1.33, 38.41], [-12.86, 5.55, 37.24], [-12.87, 2.65, 36.89], [-10.85, 1.25, 35.61], [-10.85, 4.26, 35.6], [-12.87, 2.77, 34.21], [-12.87, 5.65, 34.21], [-10.85, 4.21, 32.81], [-10.85, 1.33, 32.81], [-12.86, 5.65, 31.4], [-12.9, 2.74, 31.42], [-10.89, 1.24, 30.06], [-10.86, 4.13, 30.14], [-12.74, 2.62, 28.6], [-12.59, 5.55, 28.49], [-10.85, 3.98, 27.34], [-10.5, 1.42, 26.56], [-13.13, 3.71, 26.12], [-0.78, 3.06, 39.53], [-14.88, 4.19, 38.31], [-14.88, 1.33, 38.41], [-0.79, 5.55, 37.24], [-0.79, 2.65, 36.89], [-14.88, 1.25, 35.61], [-14.88, 4.26, 35.6], [-0.79, 2.77, 34.21], [-0.79, 5.65, 34.21], [-14.88, 4.21, 32.81], [-14.88, 1.33, 32.81], [-0.75, 5.66, 31.43], [-0.78, 2.81, 31.46], [-14.84, 1.33, 30.05], [-14.81, 4.26, 30.0], [-0.78, 2.8, 28.75], [-0.81, 5.73, 28.65], [-15.26, 4.26, 27.36], [-14.65, 1.07, 27.33], [-0.49, 2.4, 26.07], [-4.81, 3.06, 39.53], [-2.8, 4.19, 38.31], [-2.8, 1.33, 38.41], [-4.81, 5.55, 37.24], [-4.81, 2.65, 36.89], [-2.8, 1.25, 35.61], [-2.8, 4.26, 35.6], [-4.81, 2.77, 34.21], [-4.81, 5.65, 34.21], [-2.8, 4.21, 32.81], [-2.8, 1.33, 32.81], [-4.85, 5.65, 31.43], [-4.82, 2.81, 31.44], [-2.79, 1.34, 30.11], [-2.8, 4.28, 30.05], [-4.8, 2.81, 28.7], [-4.78, 5.72, 28.65], [-2.84, 3.63, 26.01], [-2.79, 1.39, 27.41], [-5.09, 2.23, 26.04]], "largest_force_eV_per_A": 0.04}, "notes_on_the_results": {"warnings": ["The joined cell has rearranged, moving an atom of Cu in CuAu₃ by 1.3 Å, and another search could end elsewhere."]}, "run_times": ["structure search with the learned potential PET-MAD and D3 (224 atoms): 667 s on 16 vCPUs (AMD EPYC).", "r²SCAN+rVV10 potentials and edges of a bulk crystal in our DFT code (8 atoms): 5 s on 16 vCPUs (AMD EPYC).", "HSE06 band edges of a bulk crystal in our DFT code (8 atoms): 9 s on 16 vCPUs (AMD EPYC).", "r²SCAN+rVV10 relaxation of a slab in our DFT code, 7 runs (80 to 224 atoms): 114 to 1,754 s each on 16 vCPUs (AMD EPYC, Intel Xeon).", "r²SCAN+rVV10 single point of a slab in our DFT code, 3 runs (224 atoms): 300 to 350 s each on 60 vCPUs (AMD EPYC).", "r²SCAN+rVV10 single point of a slab in our DFT code, 4 runs (80 to 144 atoms): 101 to 161 s each on 16 vCPUs (AMD EPYC, Intel Xeon)."]}